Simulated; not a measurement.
{"reaction": "MoO2I2 + SiF2 → MoO2(SiF2I)I", "what": "Insertion in the gas: SiF2 inserts into the Mo–I bond.", "about": "One reaction of two uncharged molecules in the gas. The first is a precursor for atomic layer or chemical vapour deposition, a fragment of one or the product of its earlier exchanges, and the other a co-reactant, etchant, by-product or radical that it may meet. Such reactions run where doses overlap, and are only analogues of those on a surface. The reaction was listed by rule, so the same pair may react faster in another way, and its molecules may never have been made. Each is taken as a monomer, though some, such as BH3 and many of Al's, dimerise. Formulas show which atoms are joined, and no multiple bonds.", "method": {"program": "PySCF 2.15.1, in Gaussian basis sets with density fitting. Elements beyond Kr have scalar-relativistic core potentials, and lighter ones no relativity.", "search": "The learned potential OrbMol-v2 searched each molecule's shapes, conformers and spins. It sought the path from random guesses with the bonds half made, and by drawing the free molecules together, and followed each saddle down on both sides. Isomers of one complex are taken to interconvert freely.", "structures": "The lowest few forms of each molecule and the lowest path's saddles were relaxed in ωB97X-D3(BJ), in def2-TZVP with def2-SVP on C and H. So were that path's intermediates, and the reactants' complex and the deepest one where the potential binds them by over 34 kJ/mol, in one whole spin. That functional also gave the harmonic vibrations (by finite differences), the dipoles, the Mayer bond orders and the Hirshfeld charges, whose free atoms are spherical, spin-restricted Hartree–Fock ones.", "energies": "Single points on those structures in def2-TZVPD, with no counterpoise correction. ωB97M-V is the main method, and each molecule has the spin that is lowest in it. Open shells are unrestricted, and so is a singlet saddle, pair's complex or molecule with a partly filled d shell, where ωB97X-D3(BJ) finds that lower. Those states were tested for stability only in that functional, from which the others start. The d⁰ molecules of Cr, Ru and Os were tested too, unless a doubt says otherwise, but are taken as open shells only where all four functionals prefer that by 8 kJ/mol or more, since exact exchange favours it. Other singlet molecules are restricted and untested. r²SCAN has no exact exchange, and usually puts barriers too low. Spin–orbit coupling is left out, but for the levels of free O, OH and halogen atoms, which are from separate first-order PBE0 runs in our DFT code.", "CCSD(T)": "On restricted Hartree–Fock orbitals with a frozen core, in def2-TZVPP, plus MP2's change on going to def2-QZVPP. It isn't extrapolated to a complete basis. Transition metals' outer s and p shells, and the d shells of Ga to Br and In to I, are correlated in these valence bases with no counterpoise correction, which overbinds their saddles and complexes (by up to 26 kJ/mol, or 39%, in a few tests in MP2).", "thermal_terms": "Ideal gases at 1 bar, of rigid rotors with unscaled harmonic vibrations, each in one conformer. The entropy of modes under about 100 cm⁻¹ is damped by Grimme's formula. All the methods share these terms."}, "known_errors": ["Against measurements on small molecules, ωB97M-V missed three of our five marks. Its reaction enthalpies are off by 7 kJ/mol on average (8%) in 27 cases with no transition metal, which passed, and by 20 (24%) in 14 with one, which missed. Its 16 rates of abstraction are off threefold on average, which passed. Its 12 other rates are off twentyfold, and their changes between like cases by 106%, which missed. The worst are its only two of transition metals: Ti(NMe2)4 with NH3 is ten million times too slow, for no known reason, and Fe(CO)4 with H2, which changes spin, 20,000 times too fast. Its 20 activation energies are off by 7 kJ/mol (42%), which missed. In that order CCSD(T), which lacks that Ti case, is off by 6%, 16%, elevenfold, eightfold and 21%. Four more cases have no calculated rate. Nearly all the rates are of silanes and germanes, and none is of Mo, W, Ru, Rh or Ir, nor of an exchange between centres, a silylation, an addition to an oxo or a transfer of O.", "In 47 random cases with a rate, most of them small, a separate search from other random starts gave one over ten times higher in 1 (2%), by 300,000 times, and over ten times lower in 2.", "DFT refines only the potential's lowest saddle for a stage, unless that fails. "], "molecules": {"MoO2I2": {"spin": "singlet", "reacting_bonds": ["Mo–I 2.57 Å, order 1.12"], "charges_e": ["Mo +0.75"], "dipole_D": 1.74, "symmetry_number": 2}, "SiF2": {"spin": "singlet", "dipole_D": 1.09, "symmetry_number": 2}, "MoO2(SiF2I)I": {"spin": "singlet", "reacting_bonds": ["Mo–Si 2.54 Å, order 0.89", "Si–I 2.40 Å, order 1.19"], "charges_e": ["Mo +0.71", "Si +0.31"], "dipole_D": 2.49, "symmetry_number": 1}}, "the_parted_bond_in_the_product": "Mo–I 3.91 Å, order 0.09", "reaction_enthalpy_at_298_K_kJ_mol": {"ωB97M-V": -79.4, "PW6B95-D3(BJ)": -84.7, "PBE0-D3(BJ)": -99.6, "r²SCAN-D4": -97.8, "CCSD(T)": -81.5, "range": "20.2 kJ/mol, 23% of their mean size", "signs": "agree"}, "of_which_zero_point_kJ_mol": 6.1, "reaction_entropy_at_298_K_J_mol_K": -156.2, "ωB97M-V_reaction_free_energy_at_1_bar_kJ_mol": {"100 °C": -20.2, "200 °C": -3.4, "300 °C": 13.3, "400 °C": 29.9}, "paths": [{"whole_spin": "singlet", "tries": 192, "path": "The lowest found, which DFT didn't confirm whole, so it has no rate. A lower one may exist.", "stages": [{"no_saddle_in_DFT": "The potential has one between the reactants' complex and an intermediate with both the old and the new bonds. DFT converged one from it, but its descents didn't reach those minima.", "electronic_energy_of_the_potentials_saddle_over_the_free_reactants_kJ_mol": {"ωB97M-V": -9.7, "PW6B95-D3(BJ)": -19.2, "PBE0-D3(BJ)": -23.2, "r²SCAN-D4": -19.9, "range": "13.5 kJ/mol, 75% of their mean size", "signs": "agree"}}, {"no_saddle_in_DFT": "The potential has one between an intermediate with both the old and the new bonds and the product. DFT converged one from it, but its descents didn't reach those minima.", "electronic_energy_of_the_potentials_saddle_over_the_free_reactants_kJ_mol": {"ωB97M-V": -54.2, "PW6B95-D3(BJ)": -66.7, "PBE0-D3(BJ)": -79.6, "r²SCAN-D4": -81.5, "range": "27.3 kJ/mol, 39% of their mean size", "signs": "agree"}}], "lowest_complexes_found": [{"what": "an intermediate with both the old and the new bonds", "enthalpy_over_the_free_reactants_at_298_K_kJ_mol": {"ωB97M-V": -65.3, "PW6B95-D3(BJ)": -75.3, "PBE0-D3(BJ)": -86.7, "r²SCAN-D4": -81.6, "range": "21.4 kJ/mol, 28% of their mean size", "signs": "agree"}, "entropy_at_298_K_J_mol_K": -168.0, "parting": ["Mo–I 2.91 Å, order 0.57"], "forming": ["Mo–Si 2.49 Å, order 0.87", "Si–I 2.48 Å, order 0.92"], "charge_on_the_first_reactants_atoms_e": -0.05}, {"what": "the reactants' complex", "enthalpy_over_the_free_reactants_at_298_K_kJ_mol": {"ωB97M-V": -22.9, "PW6B95-D3(BJ)": -37.3, "PBE0-D3(BJ)": -32.3, "r²SCAN-D4": -40.8, "range": "17.9 kJ/mol, 54% of their mean size", "signs": "agree"}, "entropy_at_298_K_J_mol_K": -163.6, "parting": ["Mo–I 2.55 Å, order 1.24"], "forming": ["Mo–Si 3.14 Å, order 0.13", "Si–I 4.27 Å, order 0.00"], "other_bonds_between_the_two": ["Mo–F 2.52 Å, order 0.18", "O–Si 2.04 Å, order 0.45"], "charge_on_the_first_reactants_atoms_e": 0.16}]}], "doubts": ["Some of these results are doubtful; see the notes after them."], "notes_on_the_results": {"doubts": ["In ωB97X-D3(BJ) MoO2(SiF2I)I has a singlet form at least 52 kJ/mol lower, in which a new Si–O bond has formed, so it may not last."]}, "run_times": ["search over shapes, conformers and spins, with the learned potential OrbMol-v2, 3 runs (3 to 8 atoms): 10 to 20 s each on 4 vCPUs (AMD EPYC, Intel Xeon).", "ωB97X-D3(BJ) relaxations and vibrations, and single points in four functionals, in PySCF (5 atoms): 438 s on 8 vCPUs (AMD EPYC).", "ωB97X-D3(BJ) relaxations and vibrations, and single points in four functionals, in PySCF (3 atoms): 40 s on 4 vCPUs (AMD EPYC).", "ωB97X-D3(BJ) relaxations and vibrations, and single points in four functionals, in PySCF, 2 runs (8 atoms): 1,133 to 1,277 s each on 16 vCPUs (AMD EPYC, Intel Xeon).", "search for a reaction's path, with the learned potential OrbMol-v2, 2 runs (8 atoms): 80 to 205 s each on 16 vCPUs (AMD EPYC, Intel Xeon).", "ωB97X-D3(BJ) saddle search and vibrations, and single points in four functionals, in PySCF, 2 runs (8 atoms): 4,726 to 6,694 s each on 16 vCPUs (AMD EPYC, Intel Xeon).", "ωB97X-D3(BJ) relaxation of a complex, its vibrations, and single points in four functionals, in PySCF, 2 runs (8 atoms): 616 to 655 s each on 16 vCPUs (AMD EPYC).", "CCSD(T) in a triple-zeta basis, and MP2 in that and a quadruple-zeta one, in PySCF (5 atoms): 1,362 s on 8 vCPUs (AMD EPYC).", "CCSD(T) in a triple-zeta basis, and MP2 in that and a quadruple-zeta one, in PySCF (3 atoms): 43 s on 4 vCPUs (AMD EPYC).", "search for forms with a further donor on the metal, with the learned potential OrbMol-v2 (8 atoms): 27 s on 8 vCPUs (Intel Xeon).", "CCSD(T) in a triple-zeta basis, and MP2 in that and a quadruple-zeta one, in PySCF (8 atoms): 2,702 s on 32 vCPUs (AMD EPYC)."]}